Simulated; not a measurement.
{"series": "O replaced by 2 X (0.9 per nm², or 1/6 for each (1×1) cell of the unreconstructed face), on bare anatase TiO₂(101)", "what_changes": "the halogen X", "about": "These values are gathered from the members' own records, and the series may have further members that aren't given here. A pair of members is compared in the methods that have both. The methods disagree on it if two put it in opposite orders, each by more than any stated margin, and it's otherwise too close to tell if one is within that margin. Signs are counted likewise. A percentage is null where the mean size is within the margin. Agreement between methods doesn't show that they're right.", "quantities": [{"quantity": "the mean energy of O(surface) + 2 HX(g) → 2 X(surface) + H₂O(g), in eV", "methods_and_checks": ["r²SCAN+rVV10, on the lowest structures that a search on learned potentials and DFT's relaxations found. A mean or a change counts from the starting surface. RPBE, rev-vdW-DF2 and HSE06 are single points on the r²SCAN+rVV10 structures and lattice, and of those only rev-vdW-DF2 has dispersion. The cell keeps the untreated lattice, so a modified layer can be strained. Energies have no zero-point, thermal or spin–orbit terms, and none is a barrier. These values haven't been checked against measurements."], "members": [{"member": "F", "note": "The added atoms lie on the surface, and break none of its back bonds.", "r²SCAN+rVV10": -1.55, "RPBE": -1.04, "rev-vdW-DF2": -1.3, "HSE06": -1.33}, {"member": "Cl", "note": "The added atoms lie on the surface, and break none of its back bonds.", "r²SCAN+rVV10": -1.03, "RPBE": -0.38, "rev-vdW-DF2": -0.85, "HSE06": -0.71}, {"member": "Br", "note": "The added atoms lie on the surface, and break none of its back bonds.", "r²SCAN+rVV10": -1.09, "RPBE": -0.34, "rev-vdW-DF2": -0.89, "HSE06": -0.74}], "agreement": {"margin": 0.03, "all methods": {"on_each_member's_sign": {"agree": 3, "disagree": 0}, "on_each_pair's_order": {"agree": 2, "disagree": 1}}, "RPBE against r²SCAN+rVV10": {"on_each_member's_sign": {"agree": 3, "disagree": 0}, "on_each_pair's_order": {"agree": 2, "disagree": 1}, "mean_difference": 0.637, "mean_absolute_difference_as_percent_of_the_mean_size": 52.0, "mean_absolute_difference_in_changes_between_members_as_percent_of_their_mean_size": 46.2}, "rev-vdW-DF2 against r²SCAN+rVV10": {"on_each_member's_sign": {"agree": 3, "disagree": 0}, "on_each_pair's_order": {"agree": 3, "disagree": 0}, "mean_difference": 0.21, "mean_absolute_difference_as_percent_of_the_mean_size": 17.2, "mean_absolute_difference_in_changes_between_members_as_percent_of_their_mean_size": 13.5}, "HSE06 against r²SCAN+rVV10": {"on_each_member's_sign": {"agree": 3, "disagree": 0}, "on_each_pair's_order": {"agree": 2, "disagree": 0, "too_close_to_tell": 1}, "mean_difference": 0.297, "mean_absolute_difference_as_percent_of_the_mean_size": 24.3, "mean_absolute_difference_in_changes_between_members_as_percent_of_their_mean_size": 25.0}}}, {"quantity": "the rise of the vacuum level over the slab's inside, in eV", "methods_and_checks": ["r²SCAN+rVV10, on the lowest structures that a search on learned potentials and DFT's relaxations found. A mean or a change counts from the starting surface. RPBE, rev-vdW-DF2 and HSE06 are single points on the r²SCAN+rVV10 structures and lattice, and of those only rev-vdW-DF2 has dispersion. The cell keeps the untreated lattice, so a modified layer can be strained. Energies have no zero-point, thermal or spin–orbit terms, and none is a barrier. These values haven't been checked against measurements."], "members": [{"member": "F", "r²SCAN+rVV10": 0.38, "RPBE": 0.37, "rev-vdW-DF2": 0.36, "HSE06": 0.41}, {"member": "Cl", "r²SCAN+rVV10": 0.46, "RPBE": 0.46, "rev-vdW-DF2": 0.41, "HSE06": 0.49}, {"member": "Br", "r²SCAN+rVV10": 0.5, "RPBE": 0.48, "rev-vdW-DF2": 0.42, "HSE06": 0.54}], "agreement": {"margin": 0.03, "all methods": {"on_each_member's_sign": {"agree": 3, "disagree": 0}, "on_each_pair's_order": {"agree": 2, "disagree": 0, "too_close_to_tell": 1}}, "RPBE against r²SCAN+rVV10": {"on_each_member's_sign": {"agree": 3, "disagree": 0}, "on_each_pair's_order": {"agree": 2, "disagree": 0, "too_close_to_tell": 1}, "mean_difference": -0.01, "mean_absolute_difference_as_percent_of_the_mean_size": 2.2, "mean_absolute_difference_in_changes_between_members_as_percent_of_their_mean_size": 16.7}, "rev-vdW-DF2 against r²SCAN+rVV10": {"on_each_member's_sign": {"agree": 3, "disagree": 0}, "on_each_pair's_order": {"agree": 2, "disagree": 0, "too_close_to_tell": 1}, "mean_difference": -0.05, "mean_absolute_difference_as_percent_of_the_mean_size": 11.2, "mean_absolute_difference_in_changes_between_members_as_percent_of_their_mean_size": 50.0}, "HSE06 against r²SCAN+rVV10": {"on_each_member's_sign": {"agree": 3, "disagree": 0}, "on_each_pair's_order": {"agree": 3, "disagree": 0}, "mean_difference": 0.0333, "mean_absolute_difference_as_percent_of_the_mean_size": 7.5, "mean_absolute_difference_in_changes_between_members_as_percent_of_their_mean_size": 8.3}}}]}